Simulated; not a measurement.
{"series": "Selective deposition: each precursor on a layer of BuSH [butanethiol] on Mo(110), with half a layer of O in threefold hollows (2×1)", "what_changes": "the precursor", "about": "These values are gathered from the members' own records, and the series may have further members that aren't given here. A pair of members is compared in the methods that have both. The methods disagree on it if two put it in opposite orders, each by more than any stated margin, and it's otherwise too close to tell if one is within that margin. Signs are counted likewise. A percentage is null where the mean size is within the margin. Agreement between methods doesn't show that they're right.", "quantities": [{"quantity": "the whole precursor's adsorption energy on the full layer, in eV", "methods_and_checks": ["Plane-wave PAW DFT on slabs in the DFT code. Learned potentials proposed the structures, r²SCAN+rVV10 converged them, and any other method is a single point on those. Energies have no zero-point terms. Each member has the fastest of its searched reactions, by transition-state theory at 250 °C and 10 Pa, so the sort can change along the series. A product can fall back until its by-product leaves, or until a further step uses it up, which is assumed to take a second. An H atom that splits off an arriving molecule on a metal is assumed not to return. The layer is one packing in a small periodic cell, on an ideal slab, and a missing molecule repeats in every cell. A real layer has a range of gaps, and boundaries and dirt, and can spread aside to make room. A co-reactant can also change it, as by hydrolysing a silane's remaining ligands. So these numbers don't say whether a real film grows. No barrier in a layer has been checked against a measurement. Forty cases on layers were searched again, from another seed and with twice the effort. In r²SCAN+rVV10, 76 bound states moved by 0.06 eV on average (5% of the binding), and three were lower by 0.2 to 0.9 eV. 126 reactions' tops moved by 0.15 eV (13% of their mean distance from the gas's level): 12 were lower by 0.2 to 1.3 eV, and 14 higher by 0.2 to 1.0. So the fastest rate at 250 °C moved over a hundredfold on 17 of 75 faces. Both searches share their potentials and their rules for sites, and can miss the same path. These are calculated steps on ideal slabs, and no forecast of whether or where a film grows, even where the methods agree. A rule that we built on such steps called 22 of 50 published cases of selective deposition rightly (44%), where always saying “no selectivity” gets 25."], "members": [{"member": "Hf(NMe₂)₄ [tetrakis(dimethylamido)hafnium]", "r²SCAN+rVV10": -0.72, "rev-vdW-DF2": -0.6, "optB88-vdW": -0.94}, {"member": "HfCl₄ [hafnium tetrachloride]", "r²SCAN+rVV10": -0.5, "rev-vdW-DF2": -0.43, "optB88-vdW": -0.64}, {"member": "MoCl₅ [molybdenum pentachloride]", "note": "It's held by a transfer of charge, with no bond, and so this depends on its coverage.", "r²SCAN+rVV10": -1.64, "rev-vdW-DF2": -1.31, "optB88-vdW": -1.56}, {"member": "MoO₂Cl₂ [dichlorodioxomolybdenum]", "r²SCAN+rVV10": -0.73, "rev-vdW-DF2": -0.58, "optB88-vdW": -0.79}, {"member": "Ru(EtCp)₂ [bis(ethylcyclopentadienyl)ruthenium]", "r²SCAN+rVV10": -0.83, "rev-vdW-DF2": -0.71, "optB88-vdW": -1.03}, {"member": "Ru(tmm)(CO)₃ [tricarbonyl(trimethylenemethane)ruthenium]", "r²SCAN+rVV10": -0.56, "rev-vdW-DF2": -0.48, "optB88-vdW": -0.73}], "agreement": {"margin": 0.1, "all methods": {"on_each_member's_sign": {"agree": 6, "disagree": 0}, "on_each_pair's_order": {"agree": 10, "disagree": 0, "too_close_to_tell": 5}}, "rev-vdW-DF2 against r²SCAN+rVV10": {"on_each_member's_sign": {"agree": 6, "disagree": 0}, "on_each_pair's_order": {"agree": 11, "disagree": 0, "too_close_to_tell": 4}, "mean_difference": 0.145, "mean_absolute_difference_as_percent_of_the_mean_size": 17.5, "mean_absolute_difference_in_changes_between_members_as_percent_of_their_mean_size": 23.2}, "optB88-vdW against r²SCAN+rVV10": {"on_each_member's_sign": {"agree": 6, "disagree": 0}, "on_each_pair's_order": {"agree": 10, "disagree": 0, "too_close_to_tell": 5}, "mean_difference": -0.118, "mean_absolute_difference_as_percent_of_the_mean_size": 17.5, "mean_absolute_difference_in_changes_between_members_as_percent_of_their_mean_size": 29.9}}}, {"quantity": "the energy of the fastest reaction's top on the full layer, from the reactants, in eV", "methods_and_checks": ["Plane-wave PAW DFT on slabs in the DFT code. Learned potentials proposed the structures, r²SCAN+rVV10 converged them, and any other method is a single point on those. Energies have no zero-point terms. Each member has the fastest of its searched reactions, by transition-state theory at 250 °C and 10 Pa, so the sort can change along the series. A product can fall back until its by-product leaves, or until a further step uses it up, which is assumed to take a second. An H atom that splits off an arriving molecule on a metal is assumed not to return. The layer is one packing in a small periodic cell, on an ideal slab, and a missing molecule repeats in every cell. A real layer has a range of gaps, and boundaries and dirt, and can spread aside to make room. A co-reactant can also change it, as by hydrolysing a silane's remaining ligands. So these numbers don't say whether a real film grows. No barrier in a layer has been checked against a measurement. Forty cases on layers were searched again, from another seed and with twice the effort. In r²SCAN+rVV10, 76 bound states moved by 0.06 eV on average (5% of the binding), and three were lower by 0.2 to 0.9 eV. 126 reactions' tops moved by 0.15 eV (13% of their mean distance from the gas's level): 12 were lower by 0.2 to 1.3 eV, and 14 higher by 0.2 to 1.0. So the fastest rate at 250 °C moved over a hundredfold on 17 of 75 faces. Both searches share their potentials and their rules for sites, and can miss the same path. These are calculated steps on ideal slabs, and no forecast of whether or where a film grows, even where the methods agree. A rule that we built on such steps called 22 of 50 published cases of selective deposition rightly (44%), where always saying “no selectivity” gets 25."], "members": [{"member": "Hf(NMe₂)₄ [tetrakis(dimethylamido)hafnium]", "note": "Hf(NMe₂)₄ → C₈H₂₃HfN₄* + H*, by C–H scission, on the face's metal atoms. Its product has a HfC₈H₂₃N₄ with no bond to the face or the layer. Whether that would stay wasn't calculated. The single point of the reaction's top lies 0.06 eV below the run that made its structure, so the two are probably in different electronic states.", "r²SCAN+rVV10": 3.18, "rev-vdW-DF2": 3.31, "optB88-vdW": 2.73}, {"member": "HfCl₄ [hafnium tetrachloride]", "note": "[C₄H₉S]* + HfCl₄ → Cl* + [C₄H₉S]HfCl₃, where the inhibitor's group is in square brackets. Its top is a constrained structure, and no saddle.", "r²SCAN+rVV10": 0.7, "rev-vdW-DF2": 1.01, "optB88-vdW": 0.75}, {"member": "MoCl₅ [molybdenum pentachloride]", "note": "[C₄H₉S]* + MoCl₅ → Cl* + [C₄H₉S]MoCl₄, where the inhibitor's group is in square brackets.", "r²SCAN+rVV10": -0.35, "rev-vdW-DF2": 0.33, "optB88-vdW": 0.08}, {"member": "MoO₂Cl₂ [dichlorodioxomolybdenum]", "note": "[C₄H₉S]* + MoO₂Cl₂ → Cl* + [C₄H₉S]MoO₂Cl, where the inhibitor's group is in square brackets. Its top is a constrained structure, and no saddle.", "r²SCAN+rVV10": 0.61, "rev-vdW-DF2": 0.94, "optB88-vdW": 0.69}, {"member": "Ru(EtCp)₂ [bis(ethylcyclopentadienyl)ruthenium]", "note": "[C₄H₉S]* + Ru(EtCp)₂ → EtCp* + [C₄H₉S]Ru(EtCp), where the inhibitor's group is in square brackets. It rises to its products. Its product has a C₇H₉ with no bond to the face or the layer. Whether that would stay wasn't calculated."}, {"member": "Ru(tmm)(CO)₃ [tricarbonyl(trimethylenemethane)ruthenium]", "note": "Ru(tmm)(CO)₃ → Ru(tmm)(CO)₂* + CO*.", "r²SCAN+rVV10": 2.6, "rev-vdW-DF2": 2.88, "optB88-vdW": 2.45}], "agreement": {"margin": 0.1, "all methods": {"on_each_member's_sign": {"agree": 4, "disagree": 1}, "on_each_pair's_order": {"agree": 9, "disagree": 0, "too_close_to_tell": 1}}, "rev-vdW-DF2 against r²SCAN+rVV10": {"on_each_member's_sign": {"agree": 4, "disagree": 1}, "on_each_pair's_order": {"agree": 9, "disagree": 0, "too_close_to_tell": 1}, "mean_difference": 0.346, "mean_absolute_difference_as_percent_of_the_mean_size": 23.3, "mean_absolute_difference_in_changes_between_members_as_percent_of_their_mean_size": 12.7}, "optB88-vdW against r²SCAN+rVV10": {"on_each_member's_sign": {"agree": 4, "disagree": 0, "too_close_to_tell": 1}, "on_each_pair's_order": {"agree": 9, "disagree": 0, "too_close_to_tell": 1}, "mean_difference": -0.008, "mean_absolute_difference_as_percent_of_the_mean_size": 15.6, "mean_absolute_difference_in_changes_between_members_as_percent_of_their_mean_size": 22.0}}}, {"quantity": "the whole precursor's adsorption energy on the layer with one molecule missing, in eV", "methods_and_checks": ["Plane-wave PAW DFT on slabs in the DFT code. Learned potentials proposed the structures, r²SCAN+rVV10 converged them, and any other method is a single point on those. Energies have no zero-point terms. Each member has the fastest of its searched reactions, by transition-state theory at 250 °C and 10 Pa, so the sort can change along the series. A product can fall back until its by-product leaves, or until a further step uses it up, which is assumed to take a second. An H atom that splits off an arriving molecule on a metal is assumed not to return. The layer is one packing in a small periodic cell, on an ideal slab, and a missing molecule repeats in every cell. A real layer has a range of gaps, and boundaries and dirt, and can spread aside to make room. A co-reactant can also change it, as by hydrolysing a silane's remaining ligands. So these numbers don't say whether a real film grows. No barrier in a layer has been checked against a measurement. Forty cases on layers were searched again, from another seed and with twice the effort. In r²SCAN+rVV10, 76 bound states moved by 0.06 eV on average (5% of the binding), and three were lower by 0.2 to 0.9 eV. 126 reactions' tops moved by 0.15 eV (13% of their mean distance from the gas's level): 12 were lower by 0.2 to 1.3 eV, and 14 higher by 0.2 to 1.0. So the fastest rate at 250 °C moved over a hundredfold on 17 of 75 faces. Both searches share their potentials and their rules for sites, and can miss the same path. These are calculated steps on ideal slabs, and no forecast of whether or where a film grows, even where the methods agree. A rule that we built on such steps called 22 of 50 published cases of selective deposition rightly (44%), where always saying “no selectivity” gets 25."], "members": [{"member": "Hf(NMe₂)₄ [tetrakis(dimethylamido)hafnium]", "r²SCAN+rVV10": -0.72, "rev-vdW-DF2": -0.61, "optB88-vdW": -0.94}, {"member": "HfCl₄ [hafnium tetrachloride]", "r²SCAN+rVV10": -0.44, "rev-vdW-DF2": -0.38, "optB88-vdW": -0.58}, {"member": "MoCl₅ [molybdenum pentachloride]", "note": "It's held by a transfer of charge, with no bond, and so this depends on its coverage.", "r²SCAN+rVV10": -1.68, "rev-vdW-DF2": -1.31, "optB88-vdW": -1.54}, {"member": "MoO₂Cl₂ [dichlorodioxomolybdenum]", "r²SCAN+rVV10": -0.67, "rev-vdW-DF2": -0.56, "optB88-vdW": -0.74}, {"member": "Ru(EtCp)₂ [bis(ethylcyclopentadienyl)ruthenium]", "note": "The full layer's own pose binds less well without the missing molecule.", "r²SCAN+rVV10": -0.65, "rev-vdW-DF2": -0.57, "optB88-vdW": -0.85}, {"member": "Ru(tmm)(CO)₃ [tricarbonyl(trimethylenemethane)ruthenium]", "r²SCAN+rVV10": -0.47, "rev-vdW-DF2": -0.38, "optB88-vdW": -0.63}], "agreement": {"margin": 0.1, "all methods": {"on_each_member's_sign": {"agree": 6, "disagree": 0}, "on_each_pair's_order": {"agree": 11, "disagree": 0, "too_close_to_tell": 4}}, "rev-vdW-DF2 against r²SCAN+rVV10": {"on_each_member's_sign": {"agree": 6, "disagree": 0}, "on_each_pair's_order": {"agree": 11, "disagree": 0, "too_close_to_tell": 4}, "mean_difference": 0.137, "mean_absolute_difference_as_percent_of_the_mean_size": 17.7, "mean_absolute_difference_in_changes_between_members_as_percent_of_their_mean_size": 23.8}, "optB88-vdW against r²SCAN+rVV10": {"on_each_member's_sign": {"agree": 6, "disagree": 0}, "on_each_pair's_order": {"agree": 11, "disagree": 0, "too_close_to_tell": 4}, "mean_difference": -0.108, "mean_absolute_difference_as_percent_of_the_mean_size": 20.1, "mean_absolute_difference_in_changes_between_members_as_percent_of_their_mean_size": 31.7}}}, {"quantity": "the energy of the fastest reaction's top on the layer with one molecule missing, from the reactants, in eV", "methods_and_checks": ["Plane-wave PAW DFT on slabs in the DFT code. Learned potentials proposed the structures, r²SCAN+rVV10 converged them, and any other method is a single point on those. Energies have no zero-point terms. Each member has the fastest of its searched reactions, by transition-state theory at 250 °C and 10 Pa, so the sort can change along the series. A product can fall back until its by-product leaves, or until a further step uses it up, which is assumed to take a second. An H atom that splits off an arriving molecule on a metal is assumed not to return. The layer is one packing in a small periodic cell, on an ideal slab, and a missing molecule repeats in every cell. A real layer has a range of gaps, and boundaries and dirt, and can spread aside to make room. A co-reactant can also change it, as by hydrolysing a silane's remaining ligands. So these numbers don't say whether a real film grows. No barrier in a layer has been checked against a measurement. Forty cases on layers were searched again, from another seed and with twice the effort. In r²SCAN+rVV10, 76 bound states moved by 0.06 eV on average (5% of the binding), and three were lower by 0.2 to 0.9 eV. 126 reactions' tops moved by 0.15 eV (13% of their mean distance from the gas's level): 12 were lower by 0.2 to 1.3 eV, and 14 higher by 0.2 to 1.0. So the fastest rate at 250 °C moved over a hundredfold on 17 of 75 faces. Both searches share their potentials and their rules for sites, and can miss the same path. These are calculated steps on ideal slabs, and no forecast of whether or where a film grows, even where the methods agree. A rule that we built on such steps called 22 of 50 published cases of selective deposition rightly (44%), where always saying “no selectivity” gets 25."], "members": [{"member": "Hf(NMe₂)₄ [tetrakis(dimethylamido)hafnium]", "note": "Hf(NMe₂)₄ → C₈H₂₃HfN₄* + H*, by C–H scission, on the face's metal atoms. Its product has a HfC₈H₂₃N₄ with no bond to the face or the layer. Whether that would stay wasn't calculated. Somewhere on its path inhibitors have moved across the face, with no barrier calculated for that.", "r²SCAN+rVV10": 0.74, "rev-vdW-DF2": 1.03, "optB88-vdW": 0.6}, {"member": "HfCl₄ [hafnium tetrachloride]", "note": "[C₄H₉S]* + HfCl₄ → Cl* + [C₄H₉S]HfCl₃*, where the inhibitor's group is in square brackets. Its top is a constrained structure, and no saddle.", "r²SCAN+rVV10": -0.14, "rev-vdW-DF2": -0.03, "optB88-vdW": -0.32}, {"member": "MoCl₅ [molybdenum pentachloride]", "note": "[C₄H₉S]* + MoCl₅ → Cl* + [C₄H₉S]MoCl₄, where the inhibitor's group is in square brackets. Its top is a constrained structure, and no saddle.", "r²SCAN+rVV10": -1.43, "rev-vdW-DF2": -0.95, "optB88-vdW": -1.26}, {"member": "MoO₂Cl₂ [dichlorodioxomolybdenum]", "note": "[C₄H₉S]* + MoO₂Cl₂ → Cl* + [C₄H₉S]MoO₂Cl, where the inhibitor's group is in square brackets. Its top is a constrained structure, and no saddle. Its products apart lie higher still.", "r²SCAN+rVV10": -0.39, "rev-vdW-DF2": -0.36, "optB88-vdW": -0.55}, {"member": "Ru(EtCp)₂ [bis(ethylcyclopentadienyl)ruthenium]", "note": "Ru(EtCp)₂ → C₁₄H₁₇Ru* + H*, by C–H scission, on the face's metal atoms.", "r²SCAN+rVV10": 1.57, "rev-vdW-DF2": 1.71, "optB88-vdW": 1.43}, {"member": "Ru(tmm)(CO)₃ [tricarbonyl(trimethylenemethane)ruthenium]", "note": "[C₄H₉S]* + Ru(tmm)(CO)₃ → [C₄H₉S]Ru(tmm)(CO)₂* + CO, where the inhibitor's group is in square brackets.", "r²SCAN+rVV10": 1.75, "rev-vdW-DF2": 1.94, "optB88-vdW": 1.53}], "agreement": {"margin": 0.1, "all methods": {"on_each_member's_sign": {"agree": 5, "disagree": 0, "too_close_to_tell": 1}, "on_each_pair's_order": {"agree": 14, "disagree": 0, "too_close_to_tell": 1}}, "rev-vdW-DF2 against r²SCAN+rVV10": {"on_each_member's_sign": {"agree": 5, "disagree": 0, "too_close_to_tell": 1}, "on_each_pair's_order": {"agree": 15, "disagree": 0}, "mean_difference": 0.207, "mean_absolute_difference_as_percent_of_the_mean_size": 20.6, "mean_absolute_difference_in_changes_between_members_as_percent_of_their_mean_size": 12.5}, "optB88-vdW against r²SCAN+rVV10": {"on_each_member's_sign": {"agree": 6, "disagree": 0}, "on_each_pair's_order": {"agree": 14, "disagree": 0, "too_close_to_tell": 1}, "mean_difference": -0.112, "mean_absolute_difference_as_percent_of_the_mean_size": 16.8, "mean_absolute_difference_in_changes_between_members_as_percent_of_their_mean_size": 9.2}}}]}